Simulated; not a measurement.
{"series": "Adsorption of AlEt3 on NHx-ended nitrides", "what_changes": "the nitride", "about": "These values are gathered from the members' own records, and the series may have further members that aren't given here. A pair of members is compared in the methods that have both. The methods disagree on it if two put it in opposite orders, each by more than any stated margin, and it's otherwise too close to tell if one is within that margin. Signs are counted likewise. A percentage is null where the mean size is within the margin. Agreement between methods doesn't show that they're right.", "quantities": [{"quantity": "adsorption energy, in eV", "methods_and_checks": ["Plane-wave PAW DFT, with one adsorbate in a periodic slab's cell. A learned potential proposed the poses, r²SCAN+rVV10 relaxed the best, and the other functionals took its lowest structure, which they relaxed again on metals and left as it was elsewhere, so another form may be lower in them. Each value is for the lowest structure found in which the adsorbate stays whole, counted from the clean slab and the free adsorbate, and is negative for binding. A member that reacted in every start, or in effect in its lowest structure, is missing. Reactions weren't searched for and no barrier was calculated, so a member with no remark on a lower product may be only metastable too. Members can also differ in their cell, as each one's coverage shows, and unlike surfaces in their slab's thickness and in how fully they're ended."], "members": [{"member": "AlN(0001), with NH₂ on three in four of the top Al atoms and NH₃ on the rest", "note": "1.0 per nm²; Al bonded to the surface's N at 2.11 Å; counted from the monomer, though its vapour can be largely dimers; its class is unchecked against measurements", "r²SCAN+rVV10": -1.26, "rev-vdW-DF2": -1.04, "RPBE-D3": -1.15, "HSE06-D3": -1.3, "ωB97M-V": -1.32}, {"member": "β-Si₃N₄(0001) with 6.0 NH₂ and 6.0 NH per nm²", "note": "0.7 per nm²; Al bonded to the surface's N at 2.02 Å; counted from the monomer, though its vapour can be largely dimers; its class is unchecked against measurements", "r²SCAN+rVV10": -1.62, "rev-vdW-DF2": -1.42, "RPBE-D3": -1.51, "HSE06-D3": -1.72, "ωB97M-V": -1.63}, {"member": "TiN(111), with a full layer of NH in the places of the next N", "note": "1.1 per nm²; Al bonded to the surface's N at 2.04 Å; counted from the monomer, though its vapour can be largely dimers; its class is unchecked against measurements", "r²SCAN+rVV10": -1.16, "rev-vdW-DF2": -0.93, "vdW-DF2": -0.57}, {"member": "GaN(0001), with NH₂ on three in four of the top Ga atoms and NH₃ on the rest", "note": "1.0 per nm²; Al bonded to the surface's N at 2.10 Å; counted from the monomer, though its vapour can be largely dimers; its class is unchecked against measurements", "r²SCAN+rVV10": -1.21, "rev-vdW-DF2": -0.95, "RPBE-D3": -1.07, "HSE06-D3": -1.23, "ωB97M-V": -1.23}, {"member": "θ-TaN(0001), with a full layer of NH in the places of the next N", "note": "1.1 per nm²; Al bonded to the surface's N at 2.06 Å; counted from the monomer, though its vapour can be largely dimers; its class is unchecked against measurements", "r²SCAN+rVV10": -1.06, "rev-vdW-DF2": -0.8, "vdW-DF2": -0.47}], "agreement": {"margin": 0.05, "all methods": {"on_each_member's_sign": {"agree": 5, "disagree": 0}, "on_each_pair's_order": {"agree": 8, "disagree": 0, "too_close_to_tell": 2}}, "rev-vdW-DF2 against r²SCAN+rVV10": {"on_each_member's_sign": {"agree": 5, "disagree": 0}, "on_each_pair's_order": {"agree": 8, "disagree": 0, "too_close_to_tell": 2}, "mean_difference": 0.234, "mean_absolute_difference_as_percent_of_the_mean_size": 18.5, "mean_absolute_difference_in_changes_between_members_as_percent_of_their_mean_size": 13.1}, "RPBE-D3 against r²SCAN+rVV10": {"on_each_member's_sign": {"agree": 3, "disagree": 0}, "on_each_pair's_order": {"agree": 2, "disagree": 0, "too_close_to_tell": 1}, "mean_difference": 0.12, "mean_absolute_difference_as_percent_of_the_mean_size": 8.8, "mean_absolute_difference_in_changes_between_members_as_percent_of_their_mean_size": 7.3}, "HSE06-D3 against r²SCAN+rVV10": {"on_each_member's_sign": {"agree": 3, "disagree": 0}, "on_each_pair's_order": {"agree": 2, "disagree": 0, "too_close_to_tell": 1}, "mean_difference": -0.0533, "mean_absolute_difference_as_percent_of_the_mean_size": 3.9, "mean_absolute_difference_in_changes_between_members_as_percent_of_their_mean_size": 19.5}, "ωB97M-V against r²SCAN+rVV10": {"on_each_member's_sign": {"agree": 3, "disagree": 0}, "on_each_pair's_order": {"agree": 2, "disagree": 0, "too_close_to_tell": 1}, "mean_difference": -0.03, "mean_absolute_difference_as_percent_of_the_mean_size": 2.2, "mean_absolute_difference_in_changes_between_members_as_percent_of_their_mean_size": 12.2}, "vdW-DF2 against r²SCAN+rVV10": {"on_each_member's_sign": {"agree": 2, "disagree": 0}, "on_each_pair's_order": {"agree": 1, "disagree": 0}, "mean_difference": 0.59, "mean_absolute_difference_as_percent_of_the_mean_size": 53.2, "mean_absolute_difference_in_changes_between_members_as_percent_of_their_mean_size": 0.0}}}]}